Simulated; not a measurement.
{"property": "how strain changes a point defect's energies", "host": "polar orthorhombic HfO2", "formula": "HfO2", "defect": "Ta on a site of Hf", "symbol": "Ta_Hf", "method": "Plane-wave PAW DFT, in a supercell of 144 sites with one k-point away from Γ, Gaussian smearing of 0.01 eV and no symmetry, at 0 K and without vibrations, dispersion or spin–orbit coupling. Each charge starts from its own lowest site, structure and spin, which a search of many sites, rebonded shapes and random moves had found in r²SCAN and HSE06, without strain and with an older build. HSE06 relaxed the atoms to 0.005 eV/Å without strain, and to 0.01 at each strain of the series. DD-r²SCAN and r²SCAN each moved the atoms again, without strain. Each method has its own lattice and elastic constants, and its cutoff's middle is 510 eV in HSE06, 570 eV in DD-r²SCAN and 570 eV in r²SCAN. DD-r²SCAN is a dielectric-dependent global hybrid on r²SCAN, whose 21.2% of exact exchange is the inverse of r²SCAN's optical permittivity. Each relaxed cell was searched for lower electronic states, with an open shell's net spin held. A strained one starts from the unstrained structure and magnetic order, so another form may come lower under strain. Dipoles come from the stress less the perfect supercell's, averaged over the defect's own symmetry. Charged formation energies have Kumagai and Oba's correction, with r²SCAN's static permittivity and its slope in the strain. Their dipoles take the band edge's own slope, in place of the program's estimated offset.", "known_error": "Against measurements, and as a share of their mean size, HSE06 missed the volumes of 12 dopants in Si, Ge, GaAs and diamond by 20% on average, the pressure shifts of 16 levels in Si, Ge, GaAs and InP by 19%, and the traceless dipoles of 6 defects in Si and diamond by 26%, with every clear sign right. Most of those levels' shifts are largely the band's own. No other host was checked, and so no oxide or nitride.", "definitions": "Strain and stress are positive in tension. The conventional cell's a lies along x and its b in the plane of x and y, and tensors are listed as xx, yy, zz, yz, xz and xy. The elastic dipole is minus the formation energy's slope in the strain, with the atoms' chemical potentials fixed. The relaxation volume is that energy's slope in the pressure, where 1 Å³ is 6.24 meV/GPa. It's the crystal's change of volume at a fixed number of sites. An atom's listed neighbours are only its nearest, and may leave out bonds that are over about a tenth longer. A charged defect's values depend on where its electrons go, and have the Fermi level tied to the valence band's top unless they name the conduction band. Where a strain splits either edge, dipoles and slopes take its mean, while the series takes the highest valence state and the lowest conduction one. Under biaxial strain the crystal is a film on the named plane with a free face, and under uniaxial stress a bar along the named direction with free sides, both by linear elasticity. The values hold only for the printed form and its copies under the host's symmetry. Any form on an unlike site or along an unlike bond wasn't strained, though it can lie close in energy and have slopes of the other sign.", "notes": ["By the search it can also take the charge -5, -4 and -3, at which it wasn't strained.", "All the methods share a supercell and k-point that needn't have the host's symmetry. Where an unpaired electron has nearly equal orbitals to choose from, that can pick one or turn the dipole."], "host_crystal": {"space_group": "Pca2_1", "a_b_c_Å": {"HSE06": [5.245, 5.034, 5.061], "DD-r²SCAN": [5.226, 5.017, 5.043], "r²SCAN": [5.246, 5.03, 5.059]}, "volume_per_atom_Å3": {"HSE06": 11.14, "DD-r²SCAN": 11.02, "r²SCAN": 11.12}, "bulk_modulus_GPa": {"HSE06": 222, "DD-r²SCAN": 235, "r²SCAN": 223}, "elastic_constants_in_HSE06_GPa": {"C11": 384, "C12": 146, "C13": 108, "C22": 425, "C23": 134, "C33": 416, "C44": 100, "C55": 93, "C66": 137}, "band_gap_eV": {"HSE06": 6.09, "DD-r²SCAN": 6.9, "r²SCAN": 4.94}, "gap_under_pressure_meV_per_GPa": {"HSE06": 8.8, "DD-r²SCAN": 11.3, "r²SCAN": 11.1}, "dipole_to_add_per_unit_charge_for_the_conduction_band_in_HSE06_eV": [-0.1, 2.9, 3.4, 0.0, 0.0, 0.0]}, "states": [{"charge": 1, "net_spin_μB": 0, "structure_in_HSE06": {"point_group_within_0.1_Å": "1", "in_words": "One Ta has 7 O at 1.92 to 2.19 Å, and lies on a site of Hf, which in the perfect crystal has 7 neighbours at a mean 2.15 Å.", "nearest_atoms_Å": ["Ta 0.00 0.00 0.00", "O -0.84 1.59 -0.66", "O 0.97 -1.30 -1.22", "O -1.32 -0.94 1.23", "O 0.49 0.97 1.73", "O 1.70 0.96 -0.66", "O -1.55 -0.94 -1.23", "O 1.22 -1.33 1.24"]}, "Bader_charges_and_volumes_in_HSE06": "Ta +3.12 e and 8.9 Å³; the perfect host's Hf +2.78 e and 9.7 Å³; the perfect host's O -1.39 e and 11.9 Å³", "elastic_dipole_eV": {"HSE06": [-1.9, -7.1, -5.7, 0.8, -0.3, -0.9], "DD-r²SCAN": [-2.6, -7.5, -6.0, 0.8, -0.3, -0.8], "r²SCAN": [-2.0, -6.7, -5.5, 0.7, -0.3, -0.8]}, "relaxation_volume_Å3": {"HSE06": -3.4, "DD-r²SCAN": -3.6, "r²SCAN": -3.3}, "relaxation_volume_with_the_Fermi_level_at_the_conduction_band_Å3": {"HSE06": -2.0, "DD-r²SCAN": -1.8, "r²SCAN": -1.5}, "slopes_of_the_formation_energy": {"meV_per_%_of_biaxial_strain": {"(0 0 1)": {"HSE06": 57, "DD-r²SCAN": 65, "r²SCAN": 54}}, "meV_per_%_of_strain_under_uniaxial_stress": {"[1 0 0]": {"HSE06": -11, "DD-r²SCAN": -8, "r²SCAN": -10}}}}, {"charge": 0, "net_spin_μB": 1, "structure_in_HSE06": {"point_group_within_0.04_Å": "1", "in_words": "One Ta has 7 O at 2.02 to 2.25 Å, and lies on a site of Hf, which in the perfect crystal has 7 neighbours at a mean 2.15 Å. The largest moments, in μB, are 0.72 on Ta.", "nearest_atoms_Å": ["Ta 0.00 0.00 0.00", "O -0.92 1.65 -0.72", "O 1.71 0.97 -0.70", "O -1.41 -0.94 1.25", "O 0.50 1.01 1.77", "O 1.04 -1.36 -1.27", "O 1.20 -1.34 1.23", "O -1.59 -0.95 -1.27"]}, "Bader_charges_and_volumes_in_HSE06": "Ta +2.69 e and 10.4 Å³", "elastic_dipole_eV": {"HSE06": [-2.2, -3.4, -2.2, 0.6, 0.0, -0.6], "DD-r²SCAN": [-1.9, -3.3, -2.1, 0.6, 0.0, -0.6], "r²SCAN": [-2.0, -2.9, -2.2, 0.8, 0.1, -0.4]}, "relaxation_volume_Å3": {"HSE06": -1.9, "DD-r²SCAN": -1.6, "r²SCAN": -1.7}, "slopes_of_the_formation_energy": {"meV_per_%_of_biaxial_strain": {"(0 0 1)": {"HSE06": 44, "DD-r²SCAN": 39, "r²SCAN": 36}}, "meV_per_%_of_strain_under_uniaxial_stress": {"[1 0 0]": {"HSE06": 9, "DD-r²SCAN": 5, "r²SCAN": 8}}}}, {"charge": -1, "net_spin_μB": 2, "structure_in_HSE06": {"point_group_within_0.04_Å": "1", "in_words": "One Ta has 7 O at 2.11 to 2.31 Å, and lies on a site of Hf, which in the perfect crystal has 7 neighbours at a mean 2.15 Å. The largest moments, in μB, are 1.36 on Ta.", "nearest_atoms_Å": ["Ta 0.00 0.00 0.00", "O -0.94 1.74 -0.74", "O 0.51 1.03 1.78", "O -1.49 -0.93 1.26", "O 1.71 1.07 -0.80", "O 1.07 -1.40 -1.28", "O 1.17 -1.39 1.29", "O -1.63 -0.98 -1.30"]}, "Bader_charges_and_volumes_in_HSE06": "Ta +2.24 e and 12.1 Å³", "elastic_dipole_eV": {"HSE06": [-1.0, 4.2, 3.2, -0.7, -0.2, 0.5], "DD-r²SCAN": [0.0, 5.1, 4.2, -0.9, -0.1, 0.5], "r²SCAN": [-0.8, 4.0, 3.4, -0.8, -0.2, 0.5]}, "relaxation_volume_Å3": {"HSE06": 1.4, "DD-r²SCAN": 2.0, "r²SCAN": 1.5}, "relaxation_volume_with_the_Fermi_level_at_the_conduction_band_Å3": {"HSE06": 0.0, "DD-r²SCAN": 0.2, "r²SCAN": -0.3}, "slopes_of_the_formation_energy": {"meV_per_%_of_biaxial_strain": {"(0 0 1)": {"HSE06": -13, "DD-r²SCAN": -26, "r²SCAN": -11}}, "meV_per_%_of_strain_under_uniaxial_stress": {"[1 0 0]": {"HSE06": 27, "DD-r²SCAN": 23, "r²SCAN": 26}}}}], "levels": [{"transition": "(+1/0)", "above_the_valence_band_eV": {"HSE06": 4.67, "DD-r²SCAN": 5.05, "r²SCAN": 3.95}, "growth_of_its_distance_from_the_valence_band_meV_per_GPa": {"HSE06": 10, "DD-r²SCAN": 12, "r²SCAN": 10}, "growth_of_its_distance_from_the_conduction_band_meV_per_GPa": {"HSE06": -1, "DD-r²SCAN": -1, "r²SCAN": 1}}, {"transition": "(0/-1)", "above_the_valence_band_eV": {"HSE06": 5.16, "DD-r²SCAN": 5.55, "r²SCAN": 4.31}, "growth_of_its_distance_from_the_valence_band_meV_per_GPa": {"HSE06": 20, "DD-r²SCAN": 23, "r²SCAN": 20}, "growth_of_its_distance_from_the_conduction_band_meV_per_GPa": {"HSE06": -12, "DD-r²SCAN": -11, "r²SCAN": -9}}], "agreement_of_the_methods": "Each of the defect's volumes and slopes has 3 methods. Of the 13 that aren't close to zero, they agree on every sign, and their range is a median 22% of the largest size. They agree on the order of the charges' volumes. With r²SCAN in a supercell of 312 sites with its own shape and k-point, the relaxation volume of the charge +1 is -3.3 Å³ against -3.3, which differs by 0% of the host's volume per atom. Its dipole's components change by up to 0.0 eV and its principal values by 0.0, of at most 7.1. With r²SCAN in a supercell of 312 sites with its own shape and k-point, the relaxation volume of the charge 0 is -1.7 Å³ against -1.7, which differs by 0% of the host's volume per atom. Its dipole's components change by up to 0.0 eV and its principal values by 0.0, of at most 3.5. With r²SCAN in a supercell of 312 sites with its own shape and k-point, the relaxation volume of the charge -1 is 1.5 Å³ against 1.5, which differs by 0% of the host's volume per atom. Its dipole's components change by up to 0.0 eV and its principal values by 0.0, of at most 4.6.", "series_in_HSE06": {"hydrostatic_pressure": {"volume_change_%": [-1.5, 0.0, 1.5], "pressure_GPa": [3.48, 0.0, -3.15], "band_gap_eV": [6.121, 6.085, 6.062], "charge_+1": {"change_in_formation_energy_meV": [-76, 0, 63], "the_same_at_the_conduction_band_meV": [-40, 0, 39], "mean_distance_from_Ta_to_its_5_nearest_O_Å": [2.015, 2.017, 2.017]}, "charge_0": {"change_in_formation_energy_meV": [-38, 0, 39], "mean_distance_from_Ta_to_its_7_nearest_O_Å": [2.114, 2.124, 2.134]}, "charge_-1": {"change_in_formation_energy_meV": [33, 0, -23], "mean_distance_from_Ta_to_its_7_nearest_O_Å": [2.171, 2.184, 2.198]}, "(+1/0)_above_the_valence_band_eV": [4.708, 4.67, 4.647], "(0/-1)_above_the_valence_band_eV": [5.229, 5.158, 5.096]}, "biaxial_strain_on_(0 0 1)": {"strain_%": [-2.0, -1.0, 0.0, 1.0, 2.0], "stress_GPa": [-10.51, -5.04, 0.0, 4.52, 8.34], "volume_change_per_unit_strain": 1.42, "band_gap_eV": [6.093, 6.098, 6.085, 6.081, 6.102], "rise_of_the_valence_top_beyond_its_mean_slope_meV": [17, -2, 0, -3, -18], "charge_+1": {"change_in_formation_energy_meV": [-113, -63, 0, 47, 63], "the_same_at_the_conduction_band_meV": [-105, -51, 0, 42, 80], "mean_distance_from_Ta_to_its_5_nearest_O_Å": [2.014, 2.016, 2.017, 2.016, 2.01]}, "charge_0": {"change_in_formation_energy_meV": [-101, -52, 0, 40, 55], "mean_distance_from_Ta_to_its_7_nearest_O_Å": [2.105, 2.115, 2.124, 2.133, 2.154]}, "charge_-1": {"change_in_formation_energy_meV": [-5, 12, 0, -12, -12], "mean_distance_from_Ta_to_its_7_nearest_O_Å": [2.16, 2.172, 2.184, 2.197, 2.21]}, "(+1/0)_above_the_valence_band_eV": [4.682, 4.682, 4.67, 4.664, 4.663], "(0/-1)_above_the_valence_band_eV": [5.254, 5.222, 5.158, 5.106, 5.09]}, "uniaxial_stress_along_[1 0 0]": {"strain_%": [-1.0, 0.0, 1.0], "stress_GPa": [-3.36, 0.0, 3.11], "volume_change_per_unit_strain": 0.54, "band_gap_eV": [6.071, 6.085, 6.102], "charge_+1": {"change_in_formation_energy_meV": [8, 0, -15], "the_same_at_the_conduction_band_meV": [-6, 0, 2], "mean_distance_from_Ta_to_its_5_nearest_O_Å": [2.018, 2.017, 2.014]}, "charge_0": {"change_in_formation_energy_meV": [-27, 0, 9], "mean_distance_from_Ta_to_its_7_nearest_O_Å": [2.122, 2.124, 2.128]}, "charge_-1": {"change_in_formation_energy_meV": [-29, 0, 26], "mean_distance_from_Ta_to_its_7_nearest_O_Å": [2.179, 2.184, 2.189]}, "(+1/0)_above_the_valence_band_eV": [4.635, 4.67, 4.694], "(0/-1)_above_the_valence_band_eV": [5.156, 5.158, 5.176]}}, "run_times": ["HSE06 relaxation and search for lower states of the perfect supercell, in the DFT code (144 atoms): 43 s on one H200.", "HSE06 relaxation and search for lower states, in the DFT code, 4 runs (144 atoms): 38 to 72 s each on one H200.", "HSE06 relaxations and searches for lower states under strain of the perfect supercell, in the DFT code, 3 runs (144 atoms): 71 to 142 s each on one H200.", "HSE06 relaxations and searches for lower states under strain, in the DFT code, 3 runs (144 atoms): 248 to 534 s each on one H200.", "DD-r²SCAN relaxation and search for lower states of the perfect supercell, in the DFT code (144 atoms): 57 s on one H100.", "DD-r²SCAN relaxation and search for lower states, in the DFT code, 3 runs (144 atoms): 47 to 84 s each on one H200.", "r²SCAN relaxation and search for lower states of the perfect supercell, in the DFT code (144 atoms): 171 s on 16 vCPUs (AMD EPYC).", "r²SCAN relaxation and search for lower states, in the DFT code, 3 runs (144 atoms): 203 to 574 s each on 16 vCPUs (AMD EPYC, Intel Xeon).", "r²SCAN relaxation and search for lower states of the perfect supercell, in the DFT code (312 atoms): 673 s on 32 vCPUs (AMD EPYC).", "r²SCAN relaxation and search for lower states, in the DFT code, 3 runs (312 atoms): 758 to 1,218 s each on 32 vCPUs (AMD EPYC)."]}